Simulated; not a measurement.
{"series": "Selective deposition: MoCl₅ [molybdenum pentachloride] on a layer of CF₃C₂H₄SH [3,3,3-trifluoropropanethiol] on each surface", "what_changes": "the surface", "about": "These values are gathered from the members' own records, and the series may have further members that aren't given here. A pair of members is compared in the methods that have both. The methods disagree on it if two put it in opposite orders, each by more than any stated margin, and it's otherwise too close to tell if one is within that margin. Signs are counted likewise. A percentage is null where the mean size is within the margin. Agreement between methods doesn't show that they're right.", "quantities": [{"quantity": "the whole precursor's adsorption energy on the full layer, in eV", "methods_and_checks": ["Plane-wave PAW DFT on slabs in the DFT code. Learned potentials proposed the structures, r²SCAN+rVV10 converged them, and any other method is a single point on those. Energies have no zero-point terms. Each member has the fastest of its searched reactions, by transition-state theory at 250 °C and 10 Pa, so the sort can change along the series. A product can fall back until its by-product leaves, or until a further step uses it up, which is assumed to take a second. An H atom that splits off an arriving molecule on a metal is assumed not to return. The layer is one packing in a small periodic cell, on an ideal slab, and a missing molecule repeats in every cell. A real layer has a range of gaps, and boundaries and dirt, and can spread aside to make room. A co-reactant can also change it, as by hydrolysing a silane's remaining ligands. So these numbers don't say whether a real film grows. No barrier in a layer has been checked against a measurement. Forty cases on layers were searched again, from another seed and with twice the effort. In r²SCAN+rVV10, 76 bound states moved by 0.06 eV on average (5% of the binding), and three were lower by 0.2 to 0.9 eV. 126 reactions' tops moved by 0.15 eV (13% of their mean distance from the gas's level): 12 were lower by 0.2 to 1.3 eV, and 14 higher by 0.2 to 1.0. So the fastest rate at 250 °C moved over a hundredfold on 17 of 75 faces. Both searches share their potentials and their rules for sites, and can miss the same path. These are calculated steps on ideal slabs, and no forecast of whether or where a film grows, even where the methods agree. A rule that we built on such steps called 22 of 50 published cases of selective deposition rightly (44%), where always saying “no selectivity” gets 25."], "members": [{"member": "amorphous Al₂O₃ with 7.2 OH per nm²", "r²SCAN+rVV10": -1.85, "rev-vdW-DF2": -1.67, "optB88-vdW": -2.0, "HSE06-D3(BJ)": -1.95}, {"member": "amorphous Si₃N₄ with 4.3 NH₂ and 4.3 NH per nm²", "r²SCAN+rVV10": -0.67, "rev-vdW-DF2": -0.52, "optB88-vdW": -0.79, "HSE06-D3(BJ)": -0.59}, {"member": "bare Mo(110)", "r²SCAN+rVV10": -0.51, "rev-vdW-DF2": -0.38, "optB88-vdW": -0.57}, {"member": "bare TiN(100)", "r²SCAN+rVV10": -0.35, "rev-vdW-DF2": -0.29, "optB88-vdW": -0.46}, {"member": "bare W(110)", "r²SCAN+rVV10": -0.39, "rev-vdW-DF2": -0.29, "optB88-vdW": -0.46}], "agreement": {"margin": 0.1, "all methods": {"on_each_member's_sign": {"agree": 5, "disagree": 0}, "on_each_pair's_order": {"agree": 7, "disagree": 0, "too_close_to_tell": 3}}, "rev-vdW-DF2 against r²SCAN+rVV10": {"on_each_member's_sign": {"agree": 5, "disagree": 0}, "on_each_pair's_order": {"agree": 7, "disagree": 0, "too_close_to_tell": 3}, "mean_difference": 0.124, "mean_absolute_difference_as_percent_of_the_mean_size": 16.4, "mean_absolute_difference_in_changes_between_members_as_percent_of_their_mean_size": 8.8}, "optB88-vdW against r²SCAN+rVV10": {"on_each_member's_sign": {"agree": 5, "disagree": 0}, "on_each_pair's_order": {"agree": 9, "disagree": 0, "too_close_to_tell": 1}, "mean_difference": -0.102, "mean_absolute_difference_as_percent_of_the_mean_size": 13.5, "mean_absolute_difference_in_changes_between_members_as_percent_of_their_mean_size": 7.0}, "HSE06-D3(BJ) against r²SCAN+rVV10": {"on_each_member's_sign": {"agree": 2, "disagree": 0}, "on_each_pair's_order": {"agree": 1, "disagree": 0}, "mean_difference": -0.01, "mean_absolute_difference_as_percent_of_the_mean_size": 7.1, "mean_absolute_difference_in_changes_between_members_as_percent_of_their_mean_size": 15.3}}}, {"quantity": "the energy of the fastest reaction's top on the full layer, from the reactants, in eV", "methods_and_checks": ["Plane-wave PAW DFT on slabs in the DFT code. Learned potentials proposed the structures, r²SCAN+rVV10 converged them, and any other method is a single point on those. Energies have no zero-point terms. Each member has the fastest of its searched reactions, by transition-state theory at 250 °C and 10 Pa, so the sort can change along the series. A product can fall back until its by-product leaves, or until a further step uses it up, which is assumed to take a second. An H atom that splits off an arriving molecule on a metal is assumed not to return. The layer is one packing in a small periodic cell, on an ideal slab, and a missing molecule repeats in every cell. A real layer has a range of gaps, and boundaries and dirt, and can spread aside to make room. A co-reactant can also change it, as by hydrolysing a silane's remaining ligands. So these numbers don't say whether a real film grows. No barrier in a layer has been checked against a measurement. Forty cases on layers were searched again, from another seed and with twice the effort. In r²SCAN+rVV10, 76 bound states moved by 0.06 eV on average (5% of the binding), and three were lower by 0.2 to 0.9 eV. 126 reactions' tops moved by 0.15 eV (13% of their mean distance from the gas's level): 12 were lower by 0.2 to 1.3 eV, and 14 higher by 0.2 to 1.0. So the fastest rate at 250 °C moved over a hundredfold on 17 of 75 faces. Both searches share their potentials and their rules for sites, and can miss the same path. These are calculated steps on ideal slabs, and no forecast of whether or where a film grows, even where the methods agree. A rule that we built on such steps called 22 of 50 published cases of selective deposition rightly (44%), where always saying “no selectivity” gets 25."], "members": [{"member": "amorphous Al₂O₃ with 7.2 OH per nm²", "note": "[C₃H₄F₃S]* + MoCl₅ → Cl* + [C₃H₄F₃S]MoCl₄, where the inhibitor's group is in square brackets. It rises to its products."}, {"member": "amorphous Si₃N₄ with 4.3 NH₂ and 4.3 NH per nm²", "note": "[C₃H₄F₃S]* + MoCl₅ → Cl* + [C₃H₄F₃S]MoCl₄, where the inhibitor's group is in square brackets.", "r²SCAN+rVV10": 0.68, "rev-vdW-DF2": 0.81, "optB88-vdW": 0.57, "HSE06-D3(BJ)": 0.75}, {"member": "bare Mo(110)", "note": "[C₃H₄F₃S]* + MoCl₅ → Cl* + [C₃H₄F₃S]MoCl₄, where the inhibitor's group is in square brackets. Its top is a constrained structure, and no saddle.", "r²SCAN+rVV10": 4.01, "rev-vdW-DF2": 4.95, "optB88-vdW": 4.96}, {"member": "bare TiN(100)", "note": "[C₃H₄F₃S]* + MoCl₅ → Cl* + [C₃H₄F₃S]MoCl₄, where the inhibitor's group is in square brackets. Its top is a constrained structure, and no saddle.", "r²SCAN+rVV10": 2.91, "rev-vdW-DF2": 3.89, "optB88-vdW": 3.52}, {"member": "bare W(110)", "note": "MoCl₅ → MoCl₄* + Cl*. Its top is a constrained structure, and no saddle. Somewhere on its path inhibitors have moved across the face, with no barrier calculated for that. Somewhere on its path other bonds changed too, or an inhibitor was pushed up.", "r²SCAN+rVV10": 3.26, "rev-vdW-DF2": 3.52, "optB88-vdW": 3.33}], "agreement": {"margin": 0.1, "all methods": {"on_each_member's_sign": {"agree": 4, "disagree": 0}, "on_each_pair's_order": {"agree": 5, "disagree": 1}}, "rev-vdW-DF2 against r²SCAN+rVV10": {"on_each_member's_sign": {"agree": 4, "disagree": 0}, "on_each_pair's_order": {"agree": 5, "disagree": 1}, "mean_difference": 0.578, "mean_absolute_difference_as_percent_of_the_mean_size": 21.3, "mean_absolute_difference_in_changes_between_members_as_percent_of_their_mean_size": 31.2}, "optB88-vdW against r²SCAN+rVV10": {"on_each_member's_sign": {"agree": 4, "disagree": 0}, "on_each_pair's_order": {"agree": 5, "disagree": 1}, "mean_difference": 0.38, "mean_absolute_difference_as_percent_of_the_mean_size": 16.0, "mean_absolute_difference_in_changes_between_members_as_percent_of_their_mean_size": 36.0}}}, {"quantity": "the whole precursor's adsorption energy on the layer with one molecule missing, in eV", "methods_and_checks": ["Plane-wave PAW DFT on slabs in the DFT code. Learned potentials proposed the structures, r²SCAN+rVV10 converged them, and any other method is a single point on those. Energies have no zero-point terms. Each member has the fastest of its searched reactions, by transition-state theory at 250 °C and 10 Pa, so the sort can change along the series. A product can fall back until its by-product leaves, or until a further step uses it up, which is assumed to take a second. An H atom that splits off an arriving molecule on a metal is assumed not to return. The layer is one packing in a small periodic cell, on an ideal slab, and a missing molecule repeats in every cell. A real layer has a range of gaps, and boundaries and dirt, and can spread aside to make room. A co-reactant can also change it, as by hydrolysing a silane's remaining ligands. So these numbers don't say whether a real film grows. No barrier in a layer has been checked against a measurement. Forty cases on layers were searched again, from another seed and with twice the effort. In r²SCAN+rVV10, 76 bound states moved by 0.06 eV on average (5% of the binding), and three were lower by 0.2 to 0.9 eV. 126 reactions' tops moved by 0.15 eV (13% of their mean distance from the gas's level): 12 were lower by 0.2 to 1.3 eV, and 14 higher by 0.2 to 1.0. So the fastest rate at 250 °C moved over a hundredfold on 17 of 75 faces. Both searches share their potentials and their rules for sites, and can miss the same path. These are calculated steps on ideal slabs, and no forecast of whether or where a film grows, even where the methods agree. A rule that we built on such steps called 22 of 50 published cases of selective deposition rightly (44%), where always saying “no selectivity” gets 25."], "members": [{"member": "amorphous Al₂O₃ with 7.2 OH per nm²", "r²SCAN+rVV10": -1.94, "rev-vdW-DF2": -1.76, "optB88-vdW": -2.04, "HSE06-D3(BJ)": -2.03}, {"member": "amorphous Si₃N₄ with 4.3 NH₂ and 4.3 NH per nm²", "r²SCAN+rVV10": -1.09, "rev-vdW-DF2": -0.94, "optB88-vdW": -1.23, "HSE06-D3(BJ)": -1.16}, {"member": "bare TiN(100)", "r²SCAN+rVV10": -0.59, "rev-vdW-DF2": -0.41, "optB88-vdW": -0.63}, {"member": "bare W(110)", "note": "It binds more strongly beyond a barrier to its entry.", "r²SCAN+rVV10": -0.57, "rev-vdW-DF2": -0.42, "optB88-vdW": -0.65}], "agreement": {"margin": 0.1, "all methods": {"on_each_member's_sign": {"agree": 4, "disagree": 0}, "on_each_pair's_order": {"agree": 5, "disagree": 0, "too_close_to_tell": 1}}, "rev-vdW-DF2 against r²SCAN+rVV10": {"on_each_member's_sign": {"agree": 4, "disagree": 0}, "on_each_pair's_order": {"agree": 5, "disagree": 0, "too_close_to_tell": 1}, "mean_difference": 0.165, "mean_absolute_difference_as_percent_of_the_mean_size": 15.8, "mean_absolute_difference_in_changes_between_members_as_percent_of_their_mean_size": 2.6}, "optB88-vdW against r²SCAN+rVV10": {"on_each_member's_sign": {"agree": 4, "disagree": 0}, "on_each_pair's_order": {"agree": 5, "disagree": 0, "too_close_to_tell": 1}, "mean_difference": -0.09, "mean_absolute_difference_as_percent_of_the_mean_size": 8.6, "mean_absolute_difference_in_changes_between_members_as_percent_of_their_mean_size": 6.9}, "HSE06-D3(BJ) against r²SCAN+rVV10": {"on_each_member's_sign": {"agree": 2, "disagree": 0}, "on_each_pair's_order": {"agree": 1, "disagree": 0}, "mean_difference": -0.08, "mean_absolute_difference_as_percent_of_the_mean_size": 5.3, "mean_absolute_difference_in_changes_between_members_as_percent_of_their_mean_size": 2.4}}}, {"quantity": "the energy of the fastest reaction's top on the layer with one molecule missing, from the reactants, in eV", "methods_and_checks": ["Plane-wave PAW DFT on slabs in the DFT code. Learned potentials proposed the structures, r²SCAN+rVV10 converged them, and any other method is a single point on those. Energies have no zero-point terms. Each member has the fastest of its searched reactions, by transition-state theory at 250 °C and 10 Pa, so the sort can change along the series. A product can fall back until its by-product leaves, or until a further step uses it up, which is assumed to take a second. An H atom that splits off an arriving molecule on a metal is assumed not to return. The layer is one packing in a small periodic cell, on an ideal slab, and a missing molecule repeats in every cell. A real layer has a range of gaps, and boundaries and dirt, and can spread aside to make room. A co-reactant can also change it, as by hydrolysing a silane's remaining ligands. So these numbers don't say whether a real film grows. No barrier in a layer has been checked against a measurement. Forty cases on layers were searched again, from another seed and with twice the effort. In r²SCAN+rVV10, 76 bound states moved by 0.06 eV on average (5% of the binding), and three were lower by 0.2 to 0.9 eV. 126 reactions' tops moved by 0.15 eV (13% of their mean distance from the gas's level): 12 were lower by 0.2 to 1.3 eV, and 14 higher by 0.2 to 1.0. So the fastest rate at 250 °C moved over a hundredfold on 17 of 75 faces. Both searches share their potentials and their rules for sites, and can miss the same path. These are calculated steps on ideal slabs, and no forecast of whether or where a film grows, even where the methods agree. A rule that we built on such steps called 22 of 50 published cases of selective deposition rightly (44%), where always saying “no selectivity” gets 25."], "members": [{"member": "amorphous Al₂O₃ with 7.2 OH per nm²", "note": "[C₃H₄F₃S]* + MoCl₅ → Cl* + [C₃H₄F₃S]MoCl₄, where the inhibitor's group is in square brackets. Its top is a constrained structure, and no saddle. Its products apart lie higher still.", "r²SCAN+rVV10": -1.38, "rev-vdW-DF2": -1.23, "optB88-vdW": -1.52, "HSE06-D3(BJ)": -1.5}, {"member": "amorphous Si₃N₄ with 4.3 NH₂ and 4.3 NH per nm²", "note": "N–H* + MoCl₅ → N–MoCl₄* + HCl. Its top is a constrained structure, and no saddle.", "r²SCAN+rVV10": -0.19, "rev-vdW-DF2": -0.05, "optB88-vdW": -0.31, "HSE06-D3(BJ)": -0.35}, {"member": "bare Mo(110)", "note": "MoCl₅ → MoCl₅*, between the inhibitors. Its top is a constrained structure, and no saddle. Somewhere on its path inhibitors have moved across the face, with no barrier calculated for that.", "r²SCAN+rVV10": 0.16, "rev-vdW-DF2": 0.91, "optB88-vdW": 0.59}, {"member": "bare TiN(100)", "note": "MoCl₅ → MoCl₄* + Cl*. Its product has no bond to the surface, and may desorb.", "r²SCAN+rVV10": 0.39, "rev-vdW-DF2": 1.17, "optB88-vdW": 0.76}, {"member": "bare W(110)", "note": "[C₃H₄F₃S]* + MoCl₅ → Cl* + [C₃H₄F₃S]MoCl₄*, where the inhibitor's group is in square brackets. Its top is a constrained structure, and no saddle.", "r²SCAN+rVV10": 0.2, "rev-vdW-DF2": 1.0, "optB88-vdW": 0.59}], "agreement": {"margin": 0.1, "all methods": {"on_each_member's_sign": {"agree": 4, "disagree": 0, "too_close_to_tell": 1}, "on_each_pair's_order": {"agree": 9, "disagree": 0, "too_close_to_tell": 1}}, "rev-vdW-DF2 against r²SCAN+rVV10": {"on_each_member's_sign": {"agree": 4, "disagree": 0, "too_close_to_tell": 1}, "on_each_pair's_order": {"agree": 9, "disagree": 0, "too_close_to_tell": 1}, "mean_difference": 0.524, "mean_absolute_difference_as_percent_of_the_mean_size": 112.9, "mean_absolute_difference_in_changes_between_members_as_percent_of_their_mean_size": 49.6}, "optB88-vdW against r²SCAN+rVV10": {"on_each_member's_sign": {"agree": 5, "disagree": 0}, "on_each_pair's_order": {"agree": 9, "disagree": 0, "too_close_to_tell": 1}, "mean_difference": 0.186, "mean_absolute_difference_as_percent_of_the_mean_size": 62.5, "mean_absolute_difference_in_changes_between_members_as_percent_of_their_mean_size": 42.0}, "HSE06-D3(BJ) against r²SCAN+rVV10": {"on_each_member's_sign": {"agree": 2, "disagree": 0}, "on_each_pair's_order": {"agree": 1, "disagree": 0}, "mean_difference": -0.14, "mean_absolute_difference_as_percent_of_the_mean_size": 17.8, "mean_absolute_difference_in_changes_between_members_as_percent_of_their_mean_size": 3.4}}}]}